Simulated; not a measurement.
{"material": "P-3m1 GeSb₄Te₇(0001) on I-42m Cu₂ZnSiTe₄(110)", "family": "junctions of semiconductors and insulators", "design": {"substrate": "Cu2ZnSiTe4", "film": "GeSb4Te7", "fit": 1}, "method": "Our DFT code. r²SCAN+rVV10 with PAW at 480 eV and a dipole correction, on two stoichiometric slabs that meet at one interface, in vacuum. A metal's slab is about 12 Å thick, and another's about 18 to 22 Å, or less in the densest crystals. The learned potential PET-MAD, with D3, thins the strained film, relaxes each slab's far face, and searches the placings of a few stored endings. It moves a magnetic metal, and some other magnets, only as a whole, and those thin as a usual metal does. For up to three pairs of endings, DFT then relaxes up to 6 Å on each side of the interface, with the rest of the film rigid, and the same atoms of each slab alone. The values are those of the pair with the highest work of separation less the cost of its two cuts, which is the potential's less what the bare slabs gain in DFT. Band edges are the unstrained bulk crystals' in HSE06, plus spin–orbit shifts from r²SCAN in VASP where an element is as heavy as Cu (in a magnet, only with Se, Br, Te or I). They are lined up by the atoms' potentials in each slab's middle, and followed to the interface along any field there. Where a metal's carriers enter r²SCAN's own bands, they are read just behind the relaxed atoms. The crystals were relaxed once beforehand in VASP's r²SCAN+rVV10, and PET-MAD ranked their faces.", "check_against_measurements": {"summary": "The valence offsets were compared with published measurements on 103 pairs, whatever face was measured, and the conduction offsets on 40, many of them derived from measured gaps. They were 0.91 and 0.93 eV off (root mean square). Half of the valence offsets were within 0.38 eV, but 19 missed by over 1 eV, and the worst by 3.9 eV. Sorted afterwards, those with a face that is said to be made neutral by a partly filled plane, or with a warning of a field, did no better than predicting no change, and those with a gap of over 6 eV were about 1.2 eV off. The work and the dipole are unchecked. About a fifth of the library was added after this comparison: most of its magnets, ordered alloys and semimetals, every crystal of over 24 atoms, and those with Pr, Nd or a noble gas.", "properties": {"valence offset": {"bar": "missed, with a mean error in a change of 0.92 eV, against a bar of 0.35 and 1.76 for predicting no change", "least_change_taken_as_resolved": "0.95 eV"}, "conduction offset": {"bar": "missed, with a mean error in a change of 0.70 eV, against a bar of 0.35 and 1.42 for predicting no change", "least_change_taken_as_resolved": "0.95 eV"}}}, "known_limit": "Our DFT code often warns that a k-mesh, which is shifted off Γ, lacks the crystal's symmetry. For 107 bulk crystals with that warning, the HSE06 gaps were within 0.1 eV of VASP's. Its effect on the slabs is untested.", "no_result": "The band edges of bulk GeSb₄Te₇ couldn't be calculated, so no DFT was run on the interface. The electrons did not reach self-consistency.", "run_times": ["structure search with the learned potential PET-MAD and D3 (264 atoms): 338 s on 16 vCPUs (AMD EPYC).", "r²SCAN+rVV10 potentials and edges of a bulk crystal in our DFT code, 2 runs (8 to 12 atoms): 8 to 17 s each on 16 vCPUs (AMD EPYC).", "HSE06 band edges of a bulk crystal in our DFT code, 2 runs (8 to 12 atoms): 17 to 36 s each on 16 vCPUs (AMD EPYC)."]}